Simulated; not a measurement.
{"material": "F-43m BN(110) on F-43m YNiBi(110)", "family": "junctions of semiconductors and insulators", "design": {"substrate": "YNiBi", "film": "BN F-43m", "fit": 1}, "method": "One abrupt interface between two stoichiometric slabs in vacuum, at 0 K, with the film strained to the substrate. Indices are on the axes of each space group's standard setting. Each crystal was relaxed beforehand in r²SCAN+rVV10 in VASP. The learned potential PET-MAD ranked its faces and endings, and with D3 chose the arrangement, and but for magnetic metals and some other magnets set the film's thinning and inner displacements and each slab's far face, which DFT holds as they are. r²SCAN+rVV10 in our DFT code (PAW, 480 eV, dipole correction) relaxed up to 6 Å on each side of the interface, and the same atoms of each slab alone, for up to three pairs of endings. The values are those of the pair with the highest work of separation less the cost of its two cuts, which is the potential's less what the bare slabs gain in DFT. Band edges are those of the unstrained bulk crystals in HSE06, plus any spin–orbit shift from r²SCAN in VASP, lined up by the atoms' potentials in each slab's middle, and followed to the interface along any field there.", "check_against_measurements": {"summary": "The valence offsets were compared with published measurements on 103 pairs, whatever face was measured, and the conduction offsets on 40, many of them derived from measured gaps. They were 0.91 and 0.93 eV off (root mean square). Half of the valence offsets were within 0.38 eV, but 19 missed by over 1 eV, and the worst by 3.9 eV. Sorted afterwards, those with a face that is said to be made neutral by a partly filled plane, or with a warning of a field, did no better than predicting no change, and those with a gap of over 6 eV were about 1.2 eV off. The work and the dipole are unchecked. About a fifth of the library was added after this comparison: most of its magnets, ordered alloys and semimetals, every crystal of over 24 atoms, and those with Pr, Nd or a noble gas.", "properties": {"valence offset": {"bar": "missed, with a mean error in a change of 0.92 eV, against a bar of 0.35 and 1.76 for predicting no change", "least_change_taken_as_resolved": "0.95 eV"}, "conduction offset": {"bar": "missed, with a mean error in a change of 0.70 eV, against a bar of 0.35 and 1.42 for predicting no change", "least_change_taken_as_resolved": "0.95 eV"}}}, "known_limit": "Our DFT code often warns that a k-mesh, which is shifted off Γ, lacks the crystal's symmetry. For 107 bulk crystals with that warning, the HSE06 gaps were within 0.1 eV of VASP's. Its effect on the slabs is untested.", "warnings": ["Spin–orbit coupling may close or invert YNiBi's gap, which these edges don't allow for, so they may be out by a few tenths of an eV.", "Nothing tests how far the two crystals would react in time, or whether this interface could be grown. Other faces, endings or oxygen contents can give very different values."], "substrate": {"formula": "YNiBi", "space_group": "F-43m", "lattice_lengths_A": [6.427, 6.427, 6.427], "face": "(110)", "cells_in_the_ending": 1, "outer_planes_before_relaxing": "YNiBi, YNiBi at 2.3 Å", "on_the_relaxed_bare_face": "each element's outermost atom lies at a depth of 0.0 Å for Bi, 0.2 Å for Y and 0.4 Å for Ni", "hse06_gap_eV": 0.22, "r2scan_rvv10_gap_without_spin_orbit_coupling_eV": 0.3, "spin_orbit_coupling_included": true, "bare_ionisation_energy_eV": 3.68, "bare_electron_affinity_eV": 3.46}, "film": {"formula": "BN", "space_group": "F-43m", "lattice_lengths_A": [3.611, 3.611, 3.611], "face": "(110)", "cells_in_the_ending": 1, "outer_planes_before_relaxing": "BN, BN at 1.3 Å, BN at 2.6 Å", "on_the_relaxed_bare_face": "each element's outermost atom lies at a depth of 0.0 Å for N and 0.2 Å for B", "note": "The lattice lengths are the unstrained crystal's, and the bare levels the strained film's.", "hse06_gap_eV": 5.79, "r2scan_rvv10_gap_without_spin_orbit_coupling_eV": 4.96, "spin_orbit_coupling_included": false, "bare_ionisation_energy_eV": 8.07, "bare_electron_affinity_eV": 2.28}, "fit": "3 cells of BN(110) on 1 of YNiBi(110), with [1-1-2] along [1-10], in 29.2 Å² and 96 atoms; the film is strained by +2.8% and +2.8% in the plane and −0.4% along its normal", "values": {"valence_offset_eV": -3.06, "conduction_offset_eV": 2.52, "work_of_separation_J_per_m2": 1.39, "shortest_distance_across_A": 2.03, "interface_dipole_eV": 1.33, "alignment": "straddling (type I), with the lower conduction edge in YNiBi and the higher valence edge in YNiBi"}, "standard_errors": {}, "definitions": {"valence_offset_eV": "The film's valence edge less the substrate's.", "conduction_offset_eV": "The film's conduction edge less the substrate's.", "work_of_separation_J_per_m2": "The energy to part the interface into two relaxed slabs, with the film still strained.", "shortest_distance_across_A": "The shortest distance between an atom of the substrate and one of the film.", "interface_dipole_eV": "How far joining raises the film's levels against the substrate's, from where a common vacuum level puts them."}, "search": ["the learned potential PET-MAD, with D3's dispersion, relaxed 32 placings, and has a work of separation of 1.24 J/m² for this one", "YNiBi ends, before relaxing and in one cell of its face, in YNiBi, YNiBi at 2.3 Å", "BN ends, before relaxing and in one cell of its face, in BN, BN at 1.3 Å, BN at 2.6 Å"], "other_endings": [], "bonding": "shortest distance across 2.03 Å (N–Ni, the film's atom first); contacts within 1.17 times their covalent radii and 0.7 Å of both atoms' shortest: N–Ni 3.4 per nm² at 2.03 Å, B–Ni 3.4 per nm² at 2.20 Å, N–Y 3.4 per nm² at 2.28 Å, B–Bi 3.4 per nm² at 2.62 Å, B–Y 3.4 per nm² at 2.84 Å", "structure": {"cell_A": [[4.545, 0.0, 0.0], [0.0, 6.427, 0.0], [0.0, 0.0, 50.4]], "symbols": "Y Ni Bi Y Ni Bi Y Ni Bi Y Ni Bi Y Ni Bi Y Ni Bi Y Ni Bi Y Ni Bi Y Ni Bi Y Ni Bi B N B N B N B N B N B N B N B N B N B N B N B N B N B N B N B N B N B N B N B N B N B N B N B N B N B N B N B N B N B N B N B N B N", "substrate_atoms": 30, "positions_from_the_learned_potential_A": [[2.27, 3.21, 7.59], [4.54, 1.53, 7.75], [2.27, 0.04, 7.42], [4.54, 6.43, 9.81], [2.27, 4.82, 9.8], [4.54, 3.23, 9.83], [2.27, 3.21, 12.11], [0.0, 1.61, 12.11], [2.27, 0.0, 12.11], [0.0, 0.0, 14.38], [2.27, 4.82, 14.38], [0.0, 3.21, 14.38], [2.27, 3.21, 16.65], [0.0, 1.61, 16.65], [2.27, 0.0, 16.65], [0.0, 0.0, 18.93], [2.27, 4.82, 18.93], [0.0, 3.21, 18.93], [2.27, 3.21, 21.2], [0.0, 1.61, 21.2], [2.27, 0.0, 21.2], [4.54, 6.41, 23.47], [2.27, 4.82, 23.47], [0.01, 3.2, 23.47], [2.31, 3.26, 25.76], [4.54, 1.58, 25.72], [2.25, 0.04, 25.77], [4.45, 6.33, 28.1], [2.34, 4.58, 28.51], [0.08, 3.16, 27.91], [4.32, 2.05, 42.77], [4.54, 0.6, 42.98], [3.72, 0.02, 41.8], [2.23, 0.57, 41.79], [1.44, 0.02, 40.45], [4.47, 0.56, 40.47], [3.72, 0.02, 39.21], [2.2, 0.56, 39.21], [4.48, 2.16, 37.94], [4.48, 0.56, 37.94], [3.72, 0.02, 36.67], [2.2, 0.56, 36.67], [1.45, 0.02, 35.4], [4.48, 0.56, 35.4], [3.72, 0.02, 34.13], [2.2, 0.56, 34.13], [1.45, 0.01, 32.9], [4.48, 0.56, 32.86], [3.73, 0.01, 31.59], [2.24, 0.58, 31.58], [1.34, 6.36, 30.6], [0.01, 0.58, 30.33], [1.29, 6.34, 42.77], [1.51, 4.89, 42.98], [0.69, 4.3, 41.8], [3.74, 4.86, 41.79], [2.96, 4.3, 40.45], [1.44, 4.84, 40.47], [0.69, 4.31, 39.21], [3.72, 4.84, 39.21], [1.45, 0.02, 37.94], [1.45, 4.84, 37.94], [0.69, 4.31, 36.67], [3.72, 4.84, 36.67], [2.96, 4.31, 35.4], [1.45, 4.84, 35.4], [0.69, 4.31, 34.13], [3.72, 4.84, 34.13], [2.97, 4.3, 32.88], [1.45, 4.84, 32.85], [0.68, 4.29, 31.56], [3.75, 4.85, 31.56], [2.87, 4.21, 30.47], [1.52, 4.92, 30.34], [2.8, 4.19, 42.77], [3.03, 2.74, 42.98], [2.2, 2.16, 41.8], [0.71, 2.72, 41.79], [4.47, 2.16, 40.45], [2.96, 2.7, 40.47], [2.2, 2.16, 39.21], [0.69, 2.7, 39.21], [2.96, 4.31, 37.94], [2.96, 2.7, 37.94], [2.2, 2.16, 36.67], [0.69, 2.7, 36.67], [4.48, 2.16, 35.4], [2.96, 2.7, 35.4], [2.2, 2.16, 34.13], [0.69, 2.7, 34.13], [4.47, 2.17, 32.87], [2.96, 2.7, 32.88], [2.2, 2.18, 31.58], [0.7, 2.72, 31.55], [4.35, 2.11, 30.43], [2.98, 2.72, 30.43]], "relaxed_positions_A": [[2.27, 3.21, 7.59], [4.54, 1.53, 7.75], [2.27, 0.04, 7.42], [4.54, 6.43, 9.81], [2.27, 4.82, 9.8], [4.54, 3.23, 9.83], [2.27, 3.21, 12.11], [0.0, 1.61, 12.11], [2.27, 0.0, 12.11], [0.0, 0.0, 14.38], [2.27, 4.82, 14.38], [0.0, 3.21, 14.38], [2.27, 3.21, 16.65], [0.0, 1.61, 16.65], [2.27, 0.0, 16.65], [0.0, 0.0, 18.93], [2.27, 4.82, 18.93], [0.0, 3.21, 18.93], [2.27, 3.21, 21.2], [0.0, 1.61, 21.2], [2.27, 0.0, 21.2], [4.53, 6.41, 23.47], [2.27, 4.83, 23.48], [0.0, 3.2, 23.47], [2.29, 3.25, 25.74], [4.53, 1.59, 25.72], [2.24, 0.03, 25.77], [4.45, 6.39, 28.05], [2.24, 4.81, 28.33], [0.06, 3.2, 27.93], [4.38, 2.02, 42.66], [4.61, 0.58, 42.87], [3.78, -0.01, 41.69], [2.29, 0.55, 41.68], [1.51, -0.01, 40.35], [4.54, 0.53, 40.36], [3.78, -0.0, 39.1], [2.27, 0.53, 39.1], [4.54, 2.14, 37.83], [4.54, 0.53, 37.83], [3.78, -0.0, 36.56], [2.27, 0.53, 36.56], [1.51, -0.0, 35.29], [4.54, 0.53, 35.29], [3.78, -0.0, 34.02], [2.27, 0.53, 34.02], [1.51, -0.01, 32.77], [4.54, 0.53, 32.75], [3.79, -0.02, 31.46], [2.3, 0.54, 31.47], [1.42, 6.34, 30.45], [0.07, 0.56, 30.25], [1.35, 6.31, 42.66], [1.58, 4.86, 42.87], [0.75, 4.28, 41.69], [3.81, 4.83, 41.68], [3.02, 4.28, 40.35], [1.51, 4.82, 40.36], [0.75, 4.28, 39.1], [3.78, 4.82, 39.1], [1.51, -0.0, 37.83], [1.51, 4.82, 37.83], [0.75, 4.28, 36.56], [3.78, 4.82, 36.56], [3.02, 4.28, 35.29], [1.51, 4.82, 35.29], [0.75, 4.28, 34.02], [3.78, 4.82, 34.02], [3.02, 4.27, 32.76], [1.51, 4.81, 32.74], [0.73, 4.26, 31.44], [3.8, 4.82, 31.44], [2.91, 4.18, 30.33], [1.58, 4.88, 30.25], [2.87, 4.17, 42.66], [3.09, 2.72, 42.87], [2.26, 2.14, 41.69], [0.78, 2.69, 41.68], [4.54, 2.13, 40.35], [3.02, 2.67, 40.36], [2.27, 2.14, 39.1], [0.75, 2.67, 39.1], [3.02, 4.28, 37.83], [3.02, 2.67, 37.83], [2.27, 2.14, 36.56], [0.75, 2.67, 36.56], [4.54, 2.14, 35.29], [3.02, 2.67, 35.29], [2.27, 2.14, 34.02], [0.75, 2.67, 34.02], [4.53, 2.14, 32.75], [3.02, 2.67, 32.77], [2.25, 2.15, 31.46], [0.75, 2.69, 31.45], [4.4, 2.1, 30.3], [3.02, 2.68, 30.3]], "largest_force_eV_per_A": 0.054}, "run_times": ["structure search with the learned potential PET-MAD and D3 (96 atoms): 162 s on 16 vCPUs (AMD EPYC).", "r²SCAN+rVV10 potentials and edges of a bulk crystal in our DFT code, 2 runs (2 to 3 atoms): 5 to 10 s each on 16 vCPUs (AMD EPYC).", "HSE06 band edges of a bulk crystal in our DFT code, 2 runs (2 to 3 atoms): 6 to 12 s each on 16 vCPUs (AMD EPYC).", "r²SCAN+rVV10 relaxation of a slab in our DFT code, 3 runs (30 to 96 atoms): 50 to 332 s each on 16 vCPUs (AMD EPYC).", "r²SCAN+rVV10 single point of a slab in our DFT code, 3 runs (30 to 96 atoms): 20 to 107 s each on 16 vCPUs (AMD EPYC, Intel Xeon)."]}